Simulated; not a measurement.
{"formula": "BaBi2O6", "space_group": "Fddd", "property": "phonon spectrum", "method": {"name": "harmonic phonons by finite displacements in r²SCAN", "program": "The DFT code for the forces and phonopy 4.13 for the interpolation, with our own scripts for the force constants and sums", "known_error": "In our tests of r²SCAN on insulators without moments, the highest optical frequency at Γ, without any longitudinal shift, was typically 1.3% from the measured one (91 crystals) and the entropy at 298 K 1.2% (62), with nine in ten within about 6 and 4%, but one soft polar mode was 30% too low."}, "notes": ["The force constants are from frozen waves at 5 distinct wavevectors, on a superlattice that is at least 11 Å across.", "The LO–TO splitting is from Born charges and ε∞ found by perturbation theory with r²SCAN.", "The sums over the modes are given whether or not the crystal survives to each temperature, and leave out anharmonicity and thermal expansion.", "An instability between the calculated wavevectors could be missed, as could a weak one to a uniform strain.", "The Debye temperature is that of a Debye spectrum with the same mean frequency, and can lie far from the usual one, which rests on the sound waves.", "The dispersion's lines are in the reciprocal axes of the conventional cell, and run from Γ up to the wave that doubles the primitive cell. A point with * is interpolated, which is least sure for the lowest branches, and can make a real mode imaginary. At ζ = 0 the longitudinal modes have their shift for that direction.", "Wavevectors q are in the reciprocal axes of the conventional cell.", "The vibrations are calculated without spin–orbit coupling, which can shift them with such heavy atoms.", "The remaining notes are on the crystal's structure and ground state.", "The gap in r²SCAN is typically 20 to 30% too narrow, by our tests."], "structure": {"origin_choice": 2, "cell": {"a": 7.96, "b": 8.138, "c": 19.291}, "sites": [["Ba", "8a", 0.125, 0.125, 0.125], ["Bi", "16g", 0.125, 0.125, 0.5403], ["O", "16e", 0.4572, 0.125, 0.125], ["O", "32h", 0.087, 0.3695, 0.027]], "relaxed_in": "r²SCAN", "starting_structure": "a guess, made by putting other elements into another crystal's structure, and relaxing or resizing it with learned potentials"}, "values": {"has_imaginary_modes": false, "highest_frequency_cm-1": 600, "optical_frequencies_at_gamma_cm-1": [44, 48, 69, 71, 73, 77, 81, 87, 112, 115, 115, 130, 133, 141, 164, 181, 199, 202, 213, 217, 221, 226, 238, 243, 255, 258, 288, 381, 384, 388, 416, 426, 441, 455, 463, 463, 474, 481, 485, 488, 488, 496, 529, 550, 551, 555, 557, 564, 585, 592, 593], "frequencies_at_zone_boundary_cm-1": {"q = (0, 0, 1)": [22, 22, 42, 42, 70, 70, 74, 74, 82, 82, 88, 88, 114, 114, 127, 127, 162, 162, 192, 192, 211, 211, 221, 221, 226, 226, 249, 249, 297, 297, 383, 383, 395, 395, 455, 455, 462, 462, 474, 474, 483, 483, 491, 491, 542, 542, 551, 551, 555, 555, 582, 582, 592, 592], "q = (1/2, 1/2, 1/2)": [23, 45, 56, 58, 65, 66, 74, 84, 89, 91, 92, 98, 108, 119, 128, 143, 146, 167, 184, 186, 189, 209, 214, 219, 223, 233, 238, 274, 278, 282, 382, 391, 419, 422, 443, 449, 462, 462, 472, 474, 486, 491, 493, 511, 529, 540, 547, 553, 556, 561, 570, 578, 588, 589], "q = (1, 0, 0)": [37, 37, 53, 53, 63, 63, 70, 70, 89, 89, 110, 110, 111, 111, 140, 140, 163, 163, 182, 182, 188, 188, 208, 208, 221, 221, 266, 266, 285, 285, 397, 397, 431, 431, 448, 448, 468, 468, 477, 477, 495, 495, 498, 498, 518, 518, 534, 534, 563, 563, 571, 571, 599, 599], "q = (0, 1, 0)": [43, 43, 61, 61, 65, 65, 76, 76, 83, 83, 107, 107, 125, 125, 127, 127, 165, 165, 166, 166, 193, 193, 216, 216, 226, 226, 264, 264, 287, 287, 414, 414, 419, 419, 441, 441, 472, 472, 475, 475, 494, 494, 496, 496, 522, 522, 532, 532, 563, 563, 571, 571, 599, 599]}, "dispersion_cm-1": {"(ζ, 0, 0)": {"ζ = 0": [0, 0, 0, 44, 48, 69, 71, 73, 77, 81, 87, 112, 115, 130, 133, 134, 141, 164, 181, 199, 202, 213, 217, 221, 237, 238, 243, 255, 258, 288, 381, 384, 388, 426, 441, 453, 455, 463, 464, 475, 485, 488, 488, 496, 529, 550, 551, 555, 557, 563, 567, 585, 592, 593], "ζ = 1/2*": [10, 33, 45, 64, 65, 77, 78, 80, 86, 88, 88, 96, 110, 115, 120, 135, 157, 160, 185, 193, 198, 206, 207, 213, 229, 232, 247, 263, 281, 283, 375, 395, 416, 423, 442, 450, 466, 471, 473, 473, 478, 485, 499, 518, 529, 538, 545, 547, 557, 562, 566, 578, 586, 596], "ζ = 1": [37, 37, 53, 53, 63, 63, 70, 70, 89, 89, 110, 110, 111, 111, 140, 140, 163, 163, 182, 182, 188, 188, 208, 208, 221, 221, 266, 266, 285, 285, 397, 397, 431, 431, 448, 448, 468, 468, 477, 477, 495, 495, 498, 498, 518, 518, 534, 534, 563, 563, 571, 571, 599, 599]}, "(0, ζ, 0)": {"ζ = 0": [0, 0, 0, 44, 48, 69, 71, 73, 77, 81, 103, 112, 115, 115, 130, 133, 141, 164, 181, 199, 202, 213, 217, 221, 226, 243, 255, 258, 260, 288, 381, 384, 416, 426, 430, 441, 455, 463, 475, 480, 481, 485, 488, 488, 529, 550, 551, 555, 557, 563, 564, 585, 592, 593], "ζ = 1/2*": [6, 44, 53, 57, 63, 68, 72, 81, 84, 88, 93, 101, 116, 125, 136, 137, 141, 156, 180, 192, 198, 207, 208, 216, 229, 244, 247, 262, 270, 292, 396, 402, 422, 427, 438, 451, 457, 466, 469, 473, 482, 486, 489, 490, 527, 540, 540, 547, 562, 564, 565, 578, 595, 597], "ζ = 1": [43, 43, 61, 61, 65, 65, 76, 76, 83, 83, 107, 107, 125, 125, 127, 127, 165, 165, 166, 166, 193, 193, 216, 216, 226, 226, 264, 264, 287, 287, 414, 414, 419, 419, 441, 441, 472, 472, 475, 475, 494, 494, 496, 496, 522, 522, 532, 532, 563, 563, 571, 571, 599, 599]}, "(0, 0, ζ)": {"ζ = 0": [0, 0, 0, 44, 48, 69, 71, 73, 81, 87, 87, 112, 115, 115, 130, 133, 149, 164, 181, 199, 202, 213, 217, 221, 226, 238, 243, 258, 288, 303, 381, 384, 388, 416, 441, 455, 463, 463, 464, 481, 485, 488, 488, 496, 529, 550, 551, 553, 555, 557, 578, 585, 592, 593], "ζ = 1/2*": [8, 22, 38, 41, 57, 60, 71, 73, 84, 86, 88, 110, 114, 114, 119, 141, 141, 177, 178, 200, 203, 216, 218, 219, 224, 238, 241, 255, 291, 302, 382, 384, 389, 407, 448, 456, 462, 462, 467, 482, 484, 484, 489, 494, 533, 550, 550, 551, 555, 556, 580, 584, 592, 593], "ζ = 1": [22, 22, 42, 42, 70, 70, 74, 74, 82, 82, 88, 88, 114, 114, 127, 127, 162, 162, 192, 192, 211, 211, 221, 221, 226, 226, 249, 249, 297, 297, 383, 383, 395, 395, 455, 455, 462, 462, 474, 474, 483, 483, 491, 491, 542, 542, 551, 551, 555, 555, 582, 582, 592, 592]}}, "density_of_states": {"bin_width_cm-1": 40, "percent_of_modes": [2, 12, 11, 6, 7, 10, 4, 3, 0, 3, 5, 11, 8, 8, 10, 0]}, "mean_frequency_cm-1": 303, "mean_frequency_by_element_cm-1": {"Ba": 89, "Bi": 150, "O": 389}, "debye_temperature_of_the_mean_frequency_K": 581, "widest_gap_cm-1": 71, "branch_groups": [{"branches": 30, "range_cm-1": [0, 303], "kinetic_energy_percent": {"O": 43, "Bi": 37, "Ba": 20}}, {"branches": 24, "range_cm-1": [374, 600], "kinetic_energy_percent": {"O": 96}}], "zero_point_energy_meV_per_atom": 56.3, "vibrational_free_energy_meV_per_atom": {"50 K": 56, "100 K": 53, "200 K": 39, "298 K": 17, "600 K": -89, "1000 K": -285}, "vibrational_entropy_J_per_K_mol_atoms": {"50 K": 3.4, "100 K": 8.6, "200 K": 17.8, "298 K": 25.2, "600 K": 40.7, "1000 K": 52.9}, "isochoric_heat_capacity_J_per_K_mol_atoms": {"50 K": 5.3, "100 K": 10.1, "200 K": 16.7, "298 K": 20.2, "600 K": 23.5, "1000 K": 24.4}, "isochoric_specific_heat_at_298_K_J_per_g_K": 0.279, "mean_on_site_force_constant_N_per_m": {"Ba": 78, "Bi": 447, "O": 167}, "rms_displacement_along_one_axis_at_298_K_Å": {"Ba": 0.114, "Bi": 0.09, "O": 0.121}, "rms_displacement_along_one_axis_at_0_K_Å": {"Ba": 0.041, "Bi": 0.03, "O": 0.062}, "rms_displacement_by_axis_at_298_K_Å": {"Ba": {"a": 0.098, "b": 0.098, "c": 0.14}, "Bi": {"a": 0.095, "b": 0.089, "c": 0.085}, "O": {"a": 0.116, "b": 0.127, "c": 0.119}}}, "ground_state": {"method": "r²SCAN", "program": "dft", "energy_above_hull_meV_per_atom": 24, "magnetic_order": "none"}, "notes_on_the_results": {"notes": ["The optical frequencies at Γ are without the shift of the longitudinal modes, which takes none above the highest.", "The zone's boundary is listed only where a wave doubles the cell. The softest mode there has 66% of its kinetic energy on Bi, 18% on O and 16% on Ba, and moves the atoms mostly along a. O moves furthest.", "The remaining notes are on the crystal's structure and ground state.", "The crystal lies 24 meV per atom above another structure of this formula, one built by analogy with a form of SrBi₂O₆, in space group P-31m."]}, "run_times": {"this_property": ["r²SCAN single point (18 atoms, 72 k-points): 18 s on 4 vCPUs (AMD EPYC).", "r²SCAN single point, 66 runs: from 12 s (18 atoms, 72 k-points) to 59 s (36 atoms, 36 k-points) on 16 vCPUs (AMD EPYC), summing to 31 min.", "r²SCAN DFPT permittivity and Born charges with their ground state (18 atoms, 75 k-points, further k-points of its own for the field's response): 72 s on 16 vCPUs (AMD EPYC).", "phonopy, phonon spectrum and thermal properties from given force constants (18 atoms): 10 s on 4 vCPUs (Intel Xeon).", "phonopy, phonon density of states from given force constants (18 atoms): 4 s on 4 vCPUs (Intel Xeon).", "phonopy, phonon dispersion from given force constants (18 atoms): 2 s on 4 vCPUs (Intel Xeon).", "Together these used 8.7 vCPU-hours."]}}